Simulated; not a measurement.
{"formula": "La3O2F5", "space_group": "Pnma", "property": "Bader charges", "method": {"name": "r²SCAN, with Bader's analysis of the density", "program": "our DFT code", "known_error": "In our tests on over 100 crystals, our DFT code's and VASP's mean charges of an element differed by 0.01 e in the median, and by about 0.3 e at most, in perchlorates, where our DFT code's match a calculation with all the electrons."}, "notes": ["A Bader charge is not an oxidation state: in a salt it's usually smaller, and in an alloy it also counts how the atoms share the space.", "Our own script averages the atoms' charges, and gives any maximum of the density on a bond between two like atoms of a non-metal or metalloid to those atoms.", "The remaining notes are on the crystal's structure and ground state.", "The gap of a halide in r²SCAN is typically 25 to 35% too narrow, by our tests."], "structure": {"cell": {"a": 5.9, "b": 17.924, "c": 5.836}, "sites": [["La", "4c", 0.2454, 0.25, 0.0372], ["La", "8d", 0.2081, 0.5951, 0.9685], ["O", "8d", 0.0128, 0.1664, 0.2843], ["F", "4c", 0.3431, 0.25, 0.6196], ["F", "8d", 0.0619, 0.0086, 0.2384], ["F", "8d", 0.1495, 0.1279, 0.8373]], "relaxed_in": "r²SCAN", "starting_structure": "a guess, made by putting other elements into another crystal's structure, and relaxing or resizing it with learned potentials"}, "values": {"mean_charges_e": {"La": 2.27, "O": -1.35, "F": -0.82}, "mean_basin_volumes_Å3": {"La": 18.1, "O": 14.0, "F": 14.4}}, "ground_state": {"method": "r²SCAN", "program": "our DFT code", "energy_above_hull_meV_per_atom": 18, "magnetic_order": "none"}, "run_times": {"this_property": ["Our DFT code, r²SCAN single point with Bader charges (40 atoms, 80 k-points): 29 s on 16 vCPUs (AMD EPYC)."]}}